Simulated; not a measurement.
{"formula": "Zr12AuAl3", "space_group": "P4/mmm", "property": "Bader charges", "method": {"name": "r²SCAN, with Bader's analysis of the density", "program": "our DFT code", "known_error": "In our tests on over 100 crystals, our DFT code's and VASP's mean charges of an element differed by 0.01 e in the median, and by about 0.3 e at most, in perchlorates, where our DFT code's match a calculation with all the electrons."}, "notes": ["Sites are numbered by element in the order of the structure's list, and are given only where an element's atoms differ by 0.05 e or more.", "A Bader charge is not an oxidation state: in a salt it's usually smaller, and in an alloy it also counts how the atoms share the space.", "Our own script averages the atoms' charges, and gives any maximum of the density on a bond between two like atoms of a non-metal or metalloid to those atoms.", "Electrons between the atoms, as in an electride, count as an atom's unless the density has a maximum there.", "The values leave out spin–orbit coupling."], "values": {"mean_charges_e": {"Zr": 0.51, "Au": -2.27, "Al": -1.27}, "charges_of_unlike_sites_e": {"Zr1": 0.79, "Zr2": 0.42, "Zr3": 0.44, "Zr4": 0.58, "Zr5": 0.41}, "mean_basin_volumes_Å3": {"Zr": 19.4, "Au": 29.7, "Al": 24.3}}, "structure": {"cell": {"a": 4.365, "c": 17.575}, "sites": [["Zr", "1a", 0, 0, 0], ["Zr", "1b", 0, 0, 0.5], ["Zr", "2g", 0, 0, 0.2498], ["Zr", "4i", 0, 0.5, 0.1267], ["Zr", "4i", 0, 0.5, 0.3757], ["Au", "1c", 0.5, 0.5, 0], ["Al", "1d", 0.5, 0.5, 0.5], ["Al", "2h", 0.5, 0.5, 0.2491]], "relaxed_in": "r²SCAN", "starting_structure": "a guess, made by putting other elements into a known structure and scaling its cell"}, "ground_state": {"method": "r²SCAN", "program": "our DFT code", "energy_above_hull_meV_per_atom": 22, "magnetic_order": "none"}, "run_times": {"this_property": ["Our DFT code, r²SCAN single point with Bader charges (16 atoms, 676 k-points): 22 s on 16 vCPUs (AMD EPYC)."]}}